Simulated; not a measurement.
{"formula": "BiCm3O7", "space_group": "Cmcm", "property": "orbital make-up of the electronic states", "method": {"name": "r²SCAN, with Löwdin's projections of the states", "program": "our DFT code", "known_error": "In our tests on 61 crystals, our DFT code and VASP agreed within 0.05 eV on a centre and 1 point on a share nine times in ten, but another choice of orbitals often changes a share by 10 to 60% of itself, and typically moves a centre by 0.1 eV, or by 0.3 for an early metal's d and 0.7 for a metal's p."}, "notes": ["Our DFT code projects the states on free atoms' orbitals, made orthogonal by Löwdin's method, and our own script averages over energy, so counts and shares are approximate.", "A shell's centre is the mean energy of the middle 80% of its filled states, over all its element's atoms, and its marks are the means around their 10% and 90% points. Its count includes its share of the bonds, so a formally empty shell has one too.", "What a shell has below the lowest energy that is counted, as in the 2s bands of N, O and F, is left out, so its count can be short.", "Energies are from the valence-band top, and states are counted down to −12 eV, or −17 for Bi 6s. A shell may have gaps between its marks, so its centre is a mean and needn't be a level. Weight in a distant band can pull a mark far out, and the centre too.", "In reality the 5f states of Cm are much changed by spin–orbit coupling and by correlation, which are left out, so their figures are only a rough guide.", "The shares of the highest filled and the lowest empty state are means over any states that are degenerate with them. Those within 0.3 eV can differ, since a flatter band nearby can outweigh that state.", "The rest of the states lies in shells that aren't named, such as most elements' outer s, or in no orbital, as between the atoms. Most metals' empty p shells aren't projected on, so their neighbours' counts and shares take in part of that weight.", "The d shell of Cm is wide enough to take in part of the neighbours' states, so its weight in the filled states can be too high.", "These states are calculated without spin–orbit coupling, which would split Bi 6p.", "The remaining notes are on the crystal's structure and ground state.", "Nearly all the compounds of Cm from which the hull is built are copies of like elements' compounds, so a missing competing phase is likelier than usual.", "The ground state's band edges weren't searched for again with spin–orbit coupling, so its gap with that may be too wide. The ground state's two gaps alone don't show whether spin–orbit coupling has inverted the bands.", "With spin–orbit coupling a gap in r²SCAN is usually too narrow, unless the bands are inverted, so it needn't be nearer the real one than the gap without.", "r²SCAN can choose the wrong magnetic order, or give one to a crystal that really has none."], "structure": {"cell": {"a": 7.702, "b": 10.934, "c": 7.807}, "sites": [["Bi", "4a", 0, 0, 0], ["Cm", "4b", 0, 0.5, 0], ["Cm", "8g", 0.234, 0.2346, 0.25], ["O", "4c", 0, 0.0781, 0.25], ["O", "4c", 0, 0.3644, 0.25], ["O", "4c", 0, 0.6305, 0.25], ["O", "16h", 0.2039, 0.125, 0.5305]], "relaxed_in": "r²SCAN", "starting_structure": "a guess, made by putting other elements into another crystal's structure, with its cell estimated from like compounds, by learned potentials and a fit to DFT's volumes"}, "values": {"filled_shells": {"Bi 6s": {"electrons_per_atom": 1.0, "centre_eV": -9.85, "lower_mark_eV": -10.6, "upper_mark_eV": -6.4}, "Bi 6p": {"electrons_per_atom": 1.1, "centre_eV": -5.23, "lower_mark_eV": -6.3, "upper_mark_eV": -3.7}, "Cm 6d": {"electrons_per_atom": 1.1, "centre_eV": -3.37, "lower_mark_eV": -5.0, "upper_mark_eV": -1.8}, "Cm 5f": {"electrons_per_atom": 7.1, "centre_eV": -1.24, "lower_mark_eV": -2.6, "upper_mark_eV": -0.4}, "O 2p": {"electrons_per_atom": 4.9, "centre_eV": -3.07, "lower_mark_eV": -5.1, "upper_mark_eV": -1.3}}, "shares_within_0.3_eV_of_the_valence_band_top_percent": {"Cm 5f": 59, "O 2p": 35, "Cm 6d": 3, "the rest": 2}, "shares_within_0.3_eV_of_the_conduction_band_bottom_percent": {"O 2p": 48, "Bi 6s": 22, "Cm 5f": 8, "Cm 6d": 4, "the rest": 18}, "shares_of_the_highest_filled_state_percent": {"Cm 5f": 52, "O 2p": 41, "Cm 6d": 4, "the rest": 2}, "shares_of_the_lowest_empty_state_percent": {"O 2p": 44, "Bi 6s": 19, "Cm 5f": 9, "Cm 6d": 3, "the rest": 24}}, "ground_state": {"method": "r²SCAN", "program": "our DFT code", "energy_above_hull_meV_per_atom": 5, "magnetic_order": "antiferromagnetic"}, "notes_on_the_results": {"notes": ["The remaining notes are on the crystal's structure and ground state.", "At its size, the gap in r²SCAN is typically 20 to 40% too narrow, by our tests, and can be under half the real one."]}, "run_times": {"this_property": ["Our DFT code, r²SCAN single point with density of states (44 atoms, 48 k-points, 280-point k-mesh for the density of states, spin-polarised): 4.9 min on 16 vCPUs (AMD EPYC)."]}}